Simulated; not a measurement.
{"formula": "Na6AtBr5", "space_group": "C2/m", "property": "Bader charges", "method": {"name": "r²SCAN+rVV10, with Bader's analysis of the density", "program": "our DFT code", "known_error": "In our tests on over 100 crystals, our DFT code's and VASP's mean charges of an element differed by 0.01 e in the median, and by about 0.3 e at most, in perchlorates, where our DFT code's match a calculation with all the electrons."}, "notes": ["A Bader charge is not an oxidation state: in a salt it's usually smaller, and in an alloy it also counts how the atoms share the space.", "Our own script averages the atoms' charges, and gives any maximum of the density on a bond between two like atoms of a non-metal or metalloid to those atoms.", "The values leave out spin–orbit coupling.", "The remaining notes are on the crystal's structure and ground state.", "Nearly all the compounds of At from which the hull is built are copies of like elements' compounds, so a missing competing phase is likelier than usual.", "Spin–orbit coupling, left out unless a result names it, is strong in At. In our r²SCAN tests it raised four astatides' formation energies by 0.2 eV per At atom, lowered KAtF₄'s by as much, and narrowed the astatides' gaps by up to 0.9 eV.", "The gap in r²SCAN+rVV10 is typically 20 to 30% too narrow, by our tests.", "With spin–orbit coupling a gap in r²SCAN+rVV10 is usually too narrow, so it needn't be nearer the real one than the gap without."], "values": {"mean_charges_e": {"Na": 0.87, "At": -0.81, "Br": -0.88}, "mean_basin_volumes_Å3": {"Na": 9.7, "At": 54.2, "Br": 43.2}}, "structure": {"cell": {"a": 7.388, "b": 12.788, "c": 7.378, "beta": 109.54}, "sites": [["Na", "4i", 0.2645, 0, 0.7408], ["Na", "8j", 0.2382, 0.3241, 0.7429], ["At", "2a", 0, 0, 0], ["Br", "2d", 0, 0.5, 0.5], ["Br", "4g", 0, 0.3335, 0], ["Br", "4h", 0, 0.165, 0.5]], "relaxed_in": "r²SCAN+rVV10", "starting_structure": "a guess, made by putting other elements into another crystal's structure, with its cell estimated from like compounds, by learned potentials and a fit to DFT's volumes"}, "ground_state": {"method": "r²SCAN+rVV10", "program": "our DFT code", "energy_above_hull_meV_per_atom": 16, "magnetic_order": "none"}, "run_times": {"this_property": ["Our DFT code, r²SCAN+rVV10 single point with Bader charges (12 atoms, 5×5×5 k-mesh): 10 s on 16 vCPUs (Intel Xeon)."]}}